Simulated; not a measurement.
{"formula": "InSiSe", "space_group": "R-3m", "property": "orbital make-up of the electronic states", "method": {"name": "r²SCAN+rVV10, with Löwdin's projections of the states", "program": "our DFT code", "known_error": "In our tests on 61 crystals, our DFT code and VASP agreed within 0.05 eV on a centre and 1 point on a share nine times in ten, but another choice of orbitals often changes a share by 10 to 60% of itself, and typically moves a centre by 0.1 eV, or by 0.3 for an early metal's d and 0.7 for a metal's p."}, "notes": ["Our DFT code projects the states on free atoms' orbitals, made orthogonal by Löwdin's method, and our own script averages over energy, so counts and shares are approximate.", "A shell's centre is the mean energy of the middle 80% of its filled states, over all its element's atoms, and its marks are the means around their 10% and 90% points. Its count includes its share of the bonds, so a formally empty shell has one too.", "Energies are from the valence-band top, and states are counted down to −17 eV. A shell may have gaps between its marks, so its centre is a mean and needn't be a level. Weight in a distant band can pull a mark far out, and the centre too.", "The shares of the highest filled and the lowest empty state are means over any states that are degenerate with them. Those within 0.3 eV can differ, since a flatter band nearby can outweigh that state.", "The rest of the states lies in shells that aren't named, such as most elements' outer s, or in no orbital, as between the atoms.", "These states are calculated without spin–orbit coupling, which would split In 5p and Se 4p.", "The remaining notes are on the crystal's structure and ground state.", "The gap in r²SCAN+rVV10 is typically 20 to 30% too narrow, by our tests."], "structure": {"cell": {"a": 3.942, "c": 35.045}, "sites": [["In", "6c", 0, 0, 0.2511], ["Si", "6c", 0, 0, 0.1772], ["Se", "6c", 0, 0, 0.3784]], "relaxed_in": "r²SCAN+rVV10", "starting_structure": "a guess, made by putting other elements into a structure that a learned potential had relaxed, and scaling its cell"}, "values": {"filled_shells": {"In 5s": {"electrons_per_atom": 1.1, "centre_eV": -6.07, "lower_mark_eV": -11.3, "upper_mark_eV": -2.8}, "In 5p": {"electrons_per_atom": 1.6, "centre_eV": null, "lower_mark_eV": null, "upper_mark_eV": -1.8}, "Si 3p": {"electrons_per_atom": 2.8, "centre_eV": -3.53, "lower_mark_eV": null, "upper_mark_eV": -1.4}, "Se 4p": {"electrons_per_atom": 4.5, "centre_eV": -3.0, "lower_mark_eV": -5.8, "upper_mark_eV": -1.5}}, "shares_within_0.3_eV_of_the_valence_band_top_percent": {"Se 4p": 51, "Si 3p": 26, "In 5p": 12, "In 5s": 7, "the rest": 4}, "shares_within_0.3_eV_of_the_conduction_band_bottom_percent": {"Si 3p": 30, "In 5p": 15, "Se 4p": 12, "In 5s": 7, "the rest": 37}, "shares_of_the_highest_filled_state_percent": {"Se 4p": 52, "Si 3p": 25, "In 5p": 13, "In 5s": 5, "the rest": 4}, "shares_of_the_lowest_empty_state_percent": {"In 5s": 48, "Se 4p": 15, "In 5p": 10, "Si 3p": 2, "the rest": 24}}, "ground_state": {"method": "r²SCAN+rVV10", "program": "our DFT code", "energy_above_hull_meV_per_atom": 40, "magnetic_order": "none"}, "notes_on_the_results": {"notes": ["Part of In 5p lies far down, among the s bands, which pull its lower mark down to −13.1 eV, and can pull its centre too, which comes out at −5.01 eV, so neither is given as a value.", "Part of Si 3p lies far down, among the s bands, which pull its lower mark down to −7.9 eV, so that isn't given as a value."]}, "run_times": {"this_property": ["Our DFT code, r²SCAN+rVV10 single point with density of states (6 atoms, 8×8×8 k-mesh, 16×16×16 k-mesh for the density of states): 15 s on 16 vCPUs (AMD EPYC)."]}}